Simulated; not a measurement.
{"formula": "Bi2ZnO6", "space_group": "P4_2/mnm", "property": "Bader charges", "method": {"name": "r²SCAN, with Bader's analysis of the density", "program": "our DFT code", "known_error": "In our tests on over 100 crystals, our DFT code's and VASP's mean charges of an element differed by 0.01 e in the median, and by about 0.3 e at most, in perchlorates, where our DFT code's match a calculation with all the electrons."}, "notes": ["A Bader charge is not an oxidation state: in a salt it's usually smaller, and in an alloy it also counts how the atoms share the space.", "Our own script averages the atoms' charges, and gives any maximum of the density on a bond between two like atoms of a non-metal or metalloid to those atoms.", "Electrons between the atoms, as in an electride, count as an atom's unless the density has a maximum there.", "The values leave out spin–orbit coupling."], "caution": "The crystal's structure or ground state is in some doubt; see the notes after the results.", "values": {"mean_charges_e": {"Bi": 2.63, "Zn": 1.45, "O": -1.12}, "mean_basin_volumes_Å3": {"Bi": 12.8, "Zn": 8.7, "O": 13.5}}, "structure": {"cell": {"a": 4.853, "c": 9.78}, "sites": [["Bi", "4e", 0, 0, 0.3328], ["Zn", "2a", 0, 0, 0], ["O", "4f", 0.3029, 0.3029, 0], ["O", "8j", 0.3074, 0.3074, 0.3346]], "relaxed_in": "r²SCAN", "starting_structure": "a guess, made by putting other elements into another crystal's structure, and relaxing or resizing it with learned potentials"}, "ground_state": {"method": "r²SCAN", "program": "our DFT code", "energy_above_hull_meV_per_atom": 48, "magnetic_order": "none"}, "notes_on_the_results": {"notes": ["The remaining notes are on the crystal's structure and ground state.", "The ground state's bands, in r²SCAN, touch or overlap only slightly, and that functional can close a real gap."]}, "run_times": {"this_property": ["Our DFT code, r²SCAN single point with Bader charges (18 atoms, 384 k-points): 28 s on 4 vCPUs (AMD EPYC)."]}}